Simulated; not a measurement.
{"film": "amorphous InGaZnO₄ (cooled at 270 K/ps)", "defect": "an added H₂ molecule", "series": "H₂ molecules in amorphous InGaZnO₄ (cooled at 270 K/ps), from site to site", "method": "Plane-wave PAW DFT in our DFT code, at the one k-point (¼, ¼, ¼) and at the film's own fixed lattice. r²SCAN found the structures, with the middle of a smooth cutoff at 330 eV in the searches and then at 540 eV. HSE06, DD-PBE0 and HISS are single points at those structures, at 510 eV. DD-PBE0 has 1/ε∞ = 0.279 of exact exchange, by the film's calculated ε∞, and HISS is a double range-separated hybrid. An even number of electrons was relaxed without spin, and then tested for a lower magnetic state in r²SCAN, but in the hybrids only at saddles with a narrow gap. \"HSE06, relaxed\" is no single point, but has each structure converged again in HSE06. At each charge DFT relaxed starting structures about the site, and for a full shell that stayed there a learned potential proposed more. The lowest form at the site was taken, which needn't be the lowest in the cell. Where hops were searched, it then settled, step by step, into any lower minimum that it reaches with its electrons kept, either over less than 0.2 eV or, if that minimum is no hop away, by a way no higher than its lowest hop. Values are for the settled form unless they say otherwise. Only intact H₂ was searched, and a split pair may lie lower. Its turning is treated as a harmonic vibration, which is crude in a wide void. A hop moves an O or H by over 1.5 Å to another site, or changes what an H is bonded to. It keeps any trapped electrons at every minimum and saddle on its way, and in r²SCAN has a barrier back of at least 0.15 eV. Its barrier is r²SCAN's highest saddle over the start, with no zero-point energy or correction for images. Where it has several, those within 0.1 eV of that one were tested too, and some lower ones, as where its prefactor is large. Its rate adds the waiting time over any of them that lengthens the wait by a quarter or more in some method. An untested one may still be the slowest. A rate is along that one way, and counts no time in any minimum but the start. A hop's end may fall further. A single hop may be undone, so these aren't the activation energies of diffusion. Climbing-image nudged elastic bands (NEBs) ran towards the likeliest neighbouring minima. A saddle was sought at each hump, and any that converged was relaxed down both sides, until saddles, or NEBs with no hump, joined the two ends, or a few rounds had run. The lowest hops found are given, with each sort of end in turn. Rates are from harmonic transition-state theory with quantum modes and no thermal expansion, times Skodje and Truhlar's tunnelling factor for a parabolic barrier. A prefactor is one saddle's rate divided by exp(−barrier/kT), so it includes the zero-point energy, which the barrier leaves out. Every method's rate has r²SCAN's prefactor, in which any other mode within 15 cm⁻¹ of zero counts as 15. The modes are the whole cell's, at the lower cutoff. Structures and charges are r²SCAN's. In, Ga and Zn count as bonded to O within 2.65, 2.35 and 2.5 Å, and to H within 2.45, 2.2 and 2.25. A bond to O is broken or made if it passes that by 0.15 Å on both sides. Coordinates are in Å from the O, the vacant site, the H or the middle of two H.", "film's_making": "The film is modelled by 8 cubic, periodic and stoichiometric cells of 168 atoms, with no surface and no hydrogen of their own. A learned potential cooled each from a melt, at 270 K/ps from 1,900 to 700 K, at no pressure. r²SCAN relaxed the cells to zero pressure, though a cube keeps a shear stress of about 1 GPa, and aged them: it put a vacancy (neutral, and +2) or a proton at each O, or a hydride beside each metal atom, relaxed, undid that and relaxed again, and kept any form that was over 0.04 eV lower with no O–O or metal–metal bond. A wider search can still find lower ones. A sputtered or ALD film isn't made so, and its structure may differ.", "known_errors": "At 34 sites r²SCAN's search was repeated with twice the effort and another seed. Of their 50 lowest barriers, 37 stayed within 0.05 eV. The rest moved by a median of 24%, and three several-fold, mostly as the defect began in another form. At the full cutoff and with opposite finite differences, 12 hops' r²SCAN prefactors moved by 0.08 of a decade (root mean square; 20%), but the harmonic approximation itself wasn't tested. Converged again in cells eight times as large, in r²SCAN at the lower cutoff, 61 barriers moved by 0.10 eV (root mean square; 12% of their mean), and most where the defect rearranges the film widely. Nine more had saddles whose filled level lay over r²SCAN's conduction edge or within 0.3 eV of it, and at least four of those ionised. Even with their electrons kept at the defect, the nine fell by 25% on average (17% in HSE06 at those structures), and two by over 75%. At the same structures, 31 r²SCAN barriers differed in VASP by 0.05 eV (root mean square; 6%). Against the RPA at the same structures, 36 barriers of defects with H were on average 12% lower in r²SCAN, and 7 to 8% in HSE06 and DD-PBE0, while HISS's scattered by 12%. For 24 of bare vacancies, the root mean square difference was 5% in HSE06 and DD-PBE0, 10% in r²SCAN and 14% in HISS.", "lab_check": "We found no measured barrier or rate that is known to be this defect's, so these values are unchecked. Models of films' anneals and transistors' drift that were built on like calculations have missed their tests against measurements.", "cell": {"atoms": "In24 Ga24 Zn24 O96", "side_Å": 13.05, "film's_density_g/cm³": 5.75}, "site": "cell 2, site 110, an O that was chosen beside its cell's widest void", "charges": [{"charge": "0", "start": {"hydrogen_is": "H₂", "hydrogen": [{"nearest_O_Å": 2.45, "other_H_Å": 0.756, "Bader_charge_e": -0.01}, {"nearest_O_Å": 2.226, "other_H_Å": 0.756, "Bader_charge_e": 0.01}]}, "search": "33 relaxations at neighbouring places, 40 NEBs and 37 saddles", "hops": [{"hop": "from H₂ to one H on metal and a hydroxyl", "saddles_on_the_way": 1, "H_moves_Å": [1.79, 2.36], "film's_change": {"furthest_move": "O by 0.70 Å", "move_over_0.5_Å": "1 O and 1 Zn", "bonds_broken": "1 In–O"}, "saddle": {"its_unstable_mode_moves_most": "H", "hydrogen": [{"nearest_O_Å": 2.257, "its_metals": "Zn at 1.75 Å (3 O)", "other_H_Å": 0.953, "Bader_charge_e": -0.38}, {"nearest_O_Å": 1.304, "next_O_Å": 2.78, "between_those_O_Å": 2.97, "nearest_O's_metals": "Ga at 1.91 Å (4 O), In at 2.10 Å (4 O), In at 2.54 Å (6 O)", "other_H_Å": 0.953, "Bader_charge_e": 0.39}], "atoms_within_3.5_Å_of_the_moving_H_xyz": "H 0.00 0.00 0.00; H -0.03 0.80 -0.52; O 0.01 -1.11 0.68; Zn -1.63 1.50 -0.58; Ga -0.44 -2.30 -0.75; O -1.71 -1.36 -1.72; In 1.92 -1.36 1.52; O -2.82 0.35 0.40; O 2.81 0.29 0.65; In -1.87 -0.35 2.21; O 1.22 -2.30 -1.67; Zn 2.27 1.92 1.53; O -1.12 3.23 0.01; O -1.42 1.74 2.64", "imaginary_wavenumber_cm⁻¹": 669}, "end": {"hydrogen_is": "one H on metal and a hydroxyl", "hydrogen": [{"nearest_O_Å": 2.469, "its_metals": "Zn at 1.62 Å (3 O)", "other_H_Å": 1.462, "Bader_charge_e": -0.45}, {"nearest_O_Å": 1.009, "next_O_Å": 2.82, "between_those_O_Å": 3.11, "nearest_O's_metals": "Ga at 1.95 Å (4 O), In at 2.14 Å (4 O)", "other_H_Å": 1.462, "Bader_charge_e": 0.57}]}, "end_over_the_start_eV": {"r²SCAN": 0.37, "HSE06": 0.31, "DD-PBE0": 0.3, "HISS": 0.32, "HSE06, relaxed": 0.29}, "barrier_eV": {"r²SCAN": 0.58, "HSE06": 0.59, "DD-PBE0": 0.6, "HISS": 0.67, "HSE06, relaxed": 0.58}, "barrier's_range_across_methods": {"eV": 0.1, "percent_of_their_mean": 16}, "zero-point_change_eV": -0.02, "rates": {"100 °C": {"prefactor_THz": 8.5, "log10_of_the_rate_per_second": {"r²SCAN": 5.2, "HSE06": 4.9, "DD-PBE0": 4.8, "HISS": 3.9, "HSE06, relaxed": 5.1}, "range_in_decades": 1.3, "H's_rate_over_D's": 2.4}, "250 °C": {"prefactor_THz": 4.8, "log10_of_the_rate_per_second": {"r²SCAN": 7.1, "HSE06": 7.0, "DD-PBE0": 6.9, "HISS": 6.2, "HSE06, relaxed": 7.1}, "range_in_decades": 0.9, "H's_rate_over_D's": 2.1}, "400 °C": {"prefactor_THz": 3.3, "log10_of_the_rate_per_second": {"r²SCAN": 8.2, "HSE06": 8.1, "DD-PBE0": 8.0, "HISS": 7.5, "HSE06, relaxed": 8.2}, "range_in_decades": 0.7, "H's_rate_over_D's": 2.0}}}, {"hop": "from H₂ to one H on metal and a hydroxyl", "saddles_on_the_way": 1, "H_moves_Å": [1.25, 0.72], "film's_change": {"furthest_move": "Zn by 0.86 Å", "move_over_0.5_Å": "2 Zn and 1 O", "bonds_broken": "2 Zn–O", "bonds_made": "1 In–O and 3 Zn–O"}, "saddle": {"its_unstable_mode_moves_most": "H", "hydrogen": [{"nearest_O_Å": 1.266, "next_O_Å": 3.0, "between_those_O_Å": 3.65, "nearest_O's_metals": "Ga at 1.96 Å (4 O), Ga at 1.96 Å (4 O), Zn at 2.18 Å (3 O)", "other_H_Å": 1.009, "Bader_charge_e": 0.42}, {"nearest_O_Å": 2.274, "its_metals": "In at 2.01 Å (5 O)", "other_H_Å": 1.009, "Bader_charge_e": -0.4}], "atoms_within_3.5_Å_of_the_moving_H_xyz": "H 0.00 0.00 0.00; H 0.56 0.53 0.65; O -0.69 -0.61 -0.87; Zn -0.49 1.01 -2.31; Ga -0.09 -2.47 -1.02; Ga -2.62 -0.73 -0.62; In 1.63 2.23 0.77; O -0.31 2.97 -0.27; O 0.24 -2.98 0.77; O 2.47 1.82 -1.11; O -2.68 -1.98 0.76; O 1.55 -2.47 -1.87", "imaginary_wavenumber_cm⁻¹": 944}, "end": {"hydrogen_is": "one H on metal and a hydroxyl", "hydrogen": [{"nearest_O_Å": 0.983, "next_O_Å": 2.93, "between_those_O_Å": 2.97, "nearest_O's_metals": "Ga at 1.97 Å (4 O), Ga at 1.97 Å (4 O)", "other_H_Å": 1.749, "Bader_charge_e": 0.59}, {"nearest_O_Å": 2.713, "its_metals": "In at 1.77 Å (4 O)", "other_H_Å": 1.749, "Bader_charge_e": -0.4}]}, "end_over_the_start_eV": {"r²SCAN": 0.26, "HSE06": 0.25, "DD-PBE0": 0.27, "HISS": 0.46, "HSE06, relaxed": 0.24}, "barrier_eV": {"r²SCAN": 0.61, "HSE06": 0.68, "DD-PBE0": 0.72, "HISS": 0.88, "HSE06, relaxed": 0.69}, "barrier's_range_across_methods": {"eV": 0.26, "percent_of_their_mean": 37}, "zero-point_change_eV": -0.09, "rates": {"100 °C": {"prefactor_THz": 250.0, "log10_of_the_rate_per_second": {"r²SCAN": 6.1, "HSE06": 5.2, "DD-PBE0": 4.7, "HISS": 2.6, "HSE06, relaxed": 5.1}, "range_in_decades": 3.6, "H's_rate_over_D's": 3.6}, "250 °C": {"prefactor_THz": 78.0, "log10_of_the_rate_per_second": {"r²SCAN": 8.0, "HSE06": 7.3, "DD-PBE0": 7.0, "HISS": 5.5, "HSE06, relaxed": 7.3}, "range_in_decades": 2.5, "H's_rate_over_D's": 2.7}, "400 °C": {"prefactor_THz": 42.0, "log10_of_the_rate_per_second": {"r²SCAN": 9.0, "HSE06": 8.5, "DD-PBE0": 8.3, "HISS": 7.1, "HSE06, relaxed": 8.5}, "range_in_decades": 2.0, "H's_rate_over_D's": 2.3}}}, {"hop": "H₂ moves to another place", "saddles_on_the_way": 1, "H_moves_Å": [4.61, 5.37], "film's_change": {"furthest_move": "O by 0.50 Å", "bonds_broken": "1 Zn–O", "bonds_made": "1 Zn–O"}, "saddle": {"its_unstable_mode_moves_most": "H", "hydrogen": [{"nearest_O_Å": 2.216, "other_H_Å": 0.743, "Bader_charge_e": 0.02}, {"nearest_O_Å": 2.214, "its_metals": "Zn at 2.18 Å (5 O)", "other_H_Å": 0.743, "Bader_charge_e": -0.03}], "atoms_within_3.5_Å_of_the_moving_H_xyz": "H 0.00 0.00 0.00; H 0.28 0.49 0.48; O 0.40 -1.80 1.23; O -0.98 -1.22 -1.69; Zn 1.38 1.51 -1.09; Zn 0.20 -2.45 -0.63; O -0.13 2.52 -0.30; Zn -1.53 1.90 0.77; O 1.81 -0.20 -1.94; O -1.92 0.26 1.87; Ga -1.27 -1.51 1.97; Ga 0.14 -0.29 -2.83; O 2.99 1.03 0.12; O -0.20 1.51 -2.82; Zn 3.03 -0.99 -0.60; Ga 1.92 -1.44 2.19", "imaginary_wavenumber_cm⁻¹": 298}, "end": {"hydrogen_is": "H₂", "hydrogen": [{"nearest_O_Å": 2.392, "other_H_Å": 0.747, "Bader_charge_e": -0.04}, {"nearest_O_Å": 2.148, "other_H_Å": 0.747, "Bader_charge_e": 0.02}]}, "end_over_the_start_eV": {"r²SCAN": 0.33, "HSE06": 0.35, "DD-PBE0": 0.35, "HISS": 0.35, "HSE06, relaxed": 0.35}, "barrier_eV": {"r²SCAN": 0.91, "HSE06": 0.97, "DD-PBE0": 0.97, "HISS": 1.05, "HSE06, relaxed": 0.97}, "barrier's_range_across_methods": {"eV": 0.14, "percent_of_their_mean": 15}, "zero-point_change_eV": -0.01, "rates": {"100 °C": {"prefactor_THz": 5.3, "log10_of_the_rate_per_second": {"r²SCAN": 0.5, "HSE06": -0.3, "DD-PBE0": -0.4, "HISS": -1.4, "HSE06, relaxed": -0.3}, "range_in_decades": 1.9, "H's_rate_over_D's": 1.2}, "250 °C": {"prefactor_THz": 5.5, "log10_of_the_rate_per_second": {"r²SCAN": 4.0, "HSE06": 3.4, "DD-PBE0": 3.4, "HISS": 2.6, "HSE06, relaxed": 3.4}, "range_in_decades": 1.4, "H's_rate_over_D's": 1.3}, "400 °C": {"prefactor_THz": 5.7, "log10_of_the_rate_per_second": {"r²SCAN": 6.0, "HSE06": 5.5, "DD-PBE0": 5.5, "HISS": 4.9, "HSE06, relaxed": 5.5}, "range_in_decades": 1.1, "H's_rate_over_D's": 1.3}}}]}], "note_on_the_runs": "A run of rough relaxations has up to four, with the time of all and the steps of the longest.", "run_times": ["rough r²SCAN relaxations of a search, in our DFT code, 9 runs (170 atoms): 79 to 543 s each on 8 vCPUs (AMD EPYC).", "rough r²SCAN bands, with their saddles and descents, in our DFT code, 40 runs (170 atoms): 143 to 1,782 s each on 8 vCPUs (AMD EPYC).", "r²SCAN saddle search and single point, in our DFT code, 3 runs (170 atoms): 266 to 286 s each on 8 vCPUs (AMD EPYC).", "single points in HSE06, DD-PBE0, HISS, with the search for lower states, in our DFT code, 6 runs (170 atoms): 42 to 48 s each on one H200.", "HSE06 saddle search and single point, in our DFT code, 3 runs (170 atoms): 28 to 34 s each on one H200.", "r²SCAN relaxation and single point, in our DFT code, 3 runs (170 atoms): 189 to 286 s each on 8 vCPUs (AMD EPYC, Intel Xeon).", "HSE06 relaxation and single point, in our DFT code, 3 runs (170 atoms): 25 to 27 s each on one H200.", "the whole cell's rough r²SCAN force constants, by finite differences, in our DFT code, 4 runs (170 atoms): 167 to 203 s each on one H200."]}